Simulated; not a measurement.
{"formula": "Ca6Zn16N", "space_group": "Im-3m", "property": "plasma frequency and Fermi velocity", "method": {"name": "r²SCAN", "program": "The DFT code and BoltzTraP2 26.3.1", "known_error": "In our tests on 28 metals, its plasma frequencies missed the measured ones by 13% in the median and were mostly too high, most of all in the magnets Fe and FeSn, at 1.7 and 2.6 times the measured."}, "notes": ["BoltzTraP2 interpolated the bands from 2600 irreducible k-points. The sums over the Fermi surface are at 300 K, without spin–orbit coupling. The plasma frequency is Drude's, unscreened. All electrons are taken to have one mean free path λ, which isn't calculated. Correlations that make electrons heavier are left out."], "values": {"plasma_frequency_eV": 3.64, "rms_fermi_velocity_1e5_m_per_s": 3.84, "resistivity_times_mean_free_path_1e-16_ohm_m2": 16.5}, "structure": {"cell": {"a": 9.352}, "sites": [["Ca", "12e", 0.2561, 0, 0], ["Zn", "8c", 0.25, 0.25, 0.25], ["Zn", "24h", 0, 0.3377, 0.3377], ["N", "2a", 0, 0, 0]], "relaxed_in": "r²SCAN", "starting_structure": "a guess, made by putting other elements into another crystal's structure, and relaxing or resizing it with learned potentials"}, "ground_state": {"method": "r²SCAN", "program": "dft", "energy_above_hull_meV_per_atom": 11, "magnetic_order": "none"}, "notes_on_the_results": {"notes": ["On their own k-mesh, these sums have 0.61 states per eV and atom at the Fermi level."]}, "run_times": {"this_property": ["r²SCAN single point with band energies, 14 runs (23 atoms, 5×5×5 k-mesh): from 9 s (bands at 16 k-points) to 1.9 min (bands at 320 k-points) on 16 vCPUs, summing to 13 min.", "BoltzTraP2, band interpolation and Boltzmann transport, 7 runs (23 atoms, 11 bands): from 3 s (16 irreducible k-points) to 98 s (2,600 irreducible k-points) on 4 vCPUs (Intel Xeon), summing to 2.4 min.", "Together these used 3.5 vCPU-hours."]}}